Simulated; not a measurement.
{"material": "P2₁/m TiS₃(10-1) on F-43m ThNiSn(110)", "family": "junctions of semiconductors and insulators", "design": {"substrate": "ThNiSn", "film": "TiS3", "fit": 1}, "method": "One abrupt interface between two stoichiometric slabs in vacuum, at 0 K, with the film strained to the substrate. Indices are on the axes of each space group's standard setting. Each crystal was relaxed beforehand in r²SCAN+rVV10 in VASP. The learned potential PET-MAD ranked its faces and endings, and with D3 chose the arrangement, and but for magnetic metals and some other magnets set the film's thinning and inner displacements and each slab's far face, which DFT holds as they are. r²SCAN+rVV10 in our DFT code (PAW, 480 eV, dipole correction) relaxed up to 6 Å on each side of the interface, and the same atoms of each slab alone, for up to three pairs of endings. The values are those of the pair with the highest work of separation less the cost of its two cuts, which is the potential's less what the bare slabs gain in DFT. Band edges are those of the unstrained bulk crystals in HSE06, plus any spin–orbit shift from r²SCAN in VASP, lined up by the atoms' potentials in each slab's middle, and followed to the interface along any field there.", "check_against_measurements": {"summary": "The valence offsets were compared with published measurements on 103 pairs, whatever face was measured, and the conduction offsets on 40, many of them derived from measured gaps. They were 0.91 and 0.93 eV off (root mean square). Half of the valence offsets were within 0.38 eV, but 19 missed by over 1 eV, and the worst by 3.9 eV. Sorted afterwards, those with a face that is said to be made neutral by a partly filled plane, or with a warning of a field, did no better than predicting no change, and those with a gap of over 6 eV were about 1.2 eV off. The work and the dipole are unchecked. About a fifth of the library was added after this comparison: most of its magnets, ordered alloys and semimetals, every crystal of over 24 atoms, and those with Pr, Nd or a noble gas.", "properties": {"valence offset": {"bar": "missed, with a mean error in a change of 0.92 eV, against a bar of 0.35 and 1.76 for predicting no change", "least_change_taken_as_resolved": "0.95 eV"}, "conduction offset": {"bar": "missed, with a mean error in a change of 0.70 eV, against a bar of 0.35 and 1.42 for predicting no change", "least_change_taken_as_resolved": "0.95 eV"}}}, "known_limit": "Our DFT code often warns that a k-mesh, which is shifted off Γ, lacks the crystal's symmetry. For 107 bulk crystals with that warning, the HSE06 gaps were within 0.1 eV of VASP's. Its effect on the slabs is untested.", "warnings": ["Nothing tests how far the two crystals would react in time, or whether this interface could be grown. Other faces, endings or oxygen contents can give very different values."], "caution": "Some of these results are doubtful; see the notes after them.", "substrate": {"formula": "ThNiSn", "space_group": "F-43m", "lattice_lengths_A": [6.542, 6.542, 6.542], "face": "(110)", "cells_in_the_ending": 1, "outer_planes_before_relaxing": "ThNiSn, ThNiSn at 2.3 Å", "on_the_relaxed_bare_face": "each element's outermost atom lies at a depth of 0.0 Å for Sn, 0.1 Å for Th and 0.3 Å for Ni", "hse06_gap_eV": 0.23, "r2scan_rvv10_gap_without_spin_orbit_coupling_eV": 0.43, "spin_orbit_coupling_included": true, "bare_ionisation_energy_eV": 3.75, "bare_electron_affinity_eV": 3.52}, "film": {"formula": "TiS3", "space_group": "P2_1/m", "lattice_lengths_A": [4.988, 3.403, 8.81], "face": "(10-1)", "cells_in_the_ending": 1, "outer_planes_before_relaxing": "S, S₂ at 0.4 Å, Ti at 0.7 Å, Ti at 1.9 Å", "on_the_relaxed_bare_face": "each element's outermost atom lies at a depth of 0.0 Å for S and 0.9 Å for Ti", "note": "The lattice lengths are the unstrained crystal's, and the bare levels the strained film's.", "hse06_gap_eV": 1.09, "r2scan_rvv10_gap_without_spin_orbit_coupling_eV": 0.49, "spin_orbit_coupling_included": false, "bare_ionisation_energy_eV": 5.64, "bare_electron_affinity_eV": 4.55}, "fit": "2 cells of TiS₃(10-1) on 2 of ThNiSn(110), with [010] along [001], in 60.5 Å² and 140 atoms; the film is strained by −3.1% and −3.9% in the plane and +2.7% along its normal", "values": {"valence_offset_eV": -0.59, "conduction_offset_eV": 0.27, "work_of_separation_J_per_m2": 2.57, "shortest_distance_across_A": 2.23, "interface_dipole_eV": 1.29, "alignment": "straddling (type I), with the lower conduction edge in ThNiSn and the higher valence edge in ThNiSn"}, "standard_errors": {}, "definitions": {"valence_offset_eV": "The film's valence edge less the substrate's.", "conduction_offset_eV": "The film's conduction edge less the substrate's.", "work_of_separation_J_per_m2": "The energy to part the interface into two relaxed slabs, with the film still strained.", "shortest_distance_across_A": "The shortest distance between an atom of the substrate and one of the film.", "interface_dipole_eV": "How far joining raises the film's levels against the substrate's, from where a common vacuum level puts them."}, "search": ["the learned potential PET-MAD, with D3's dispersion, relaxed 32 placings, and has a work of separation of 2.27 J/m² for this one", "ThNiSn ends, before relaxing and in one cell of its face, in ThNiSn, ThNiSn at 2.3 Å", "TiS₃ ends, before relaxing and in one cell of its face, in S, S₂ at 0.4 Å, Ti at 0.7 Å, Ti at 1.9 Å"], "other_endings": [], "bonding": "shortest distance across 2.23 Å (S–Ni, the film's atom first); contacts within 1.17 times their covalent radii and 0.7 Å of both atoms' shortest: S–Ni 5.0 per nm² at 2.23–2.30 Å, S–Th 11.6 per nm² at 2.66–3.28 Å, S–Sn 1.7 per nm² at 2.78 Å", "structure": {"cell_A": [[0.0, 6.542, 0.0], [-9.252, 0.0, 0.0], [0.0, 0.0, 60.48]], "symbols": "Th Ni Sn Th Ni Sn Th Ni Sn Th Ni Sn Th Ni Sn Th Ni Sn Th Ni Sn Th Ni Sn Th Ni Sn Th Ni Sn Th Ni Sn Th Ni Sn Th Ni Sn Th Ni Sn Th Ni Sn Th Ni Sn Th Ni Sn Th Ni Sn Th Ni Sn Th Ni Sn S S S Ti Ti S S S S S S Ti Ti S S S S S S Ti Ti S S S S S S Ti Ti S S S S S S Ti Ti S S S S S S Ti Ti S S S S S S Ti Ti S S S S S S Ti Ti S S S S S S Ti Ti S S S S S S Ti Ti S S S", "substrate_atoms": 60, "positions_from_the_learned_potential_A": [[-2.32, 3.35, 7.85], [-4.63, 1.61, 7.99], [-2.32, 0.12, 7.73], [-4.63, 0.03, 10.06], [-2.32, 4.89, 10.09], [-9.25, 3.31, 10.1], [-2.31, 3.27, 12.41], [-0.0, 1.64, 12.41], [-2.31, 0.0, 12.41], [-4.63, 6.54, 14.72], [-2.31, 4.91, 14.72], [-4.63, 3.27, 14.72], [-2.31, 3.27, 17.03], [-4.63, 1.64, 17.03], [-2.31, 0.0, 17.03], [-4.63, 0.0, 19.35], [-2.31, 4.91, 19.35], [-4.63, 3.27, 19.35], [-2.31, 3.27, 21.66], [-4.63, 1.64, 21.66], [-2.31, 0.0, 21.66], [-4.63, 0.0, 23.97], [-2.31, 4.91, 23.97], [-4.63, 3.27, 23.97], [-2.34, 3.2, 26.21], [-4.65, 1.6, 26.4], [-2.36, 6.51, 26.32], [-4.47, 0.09, 29.08], [-2.38, 4.88, 28.31], [-4.66, 3.49, 28.45], [-6.94, 3.35, 7.85], [-0.0, 1.61, 7.99], [-6.95, 0.12, 7.73], [-0.0, 0.03, 10.06], [-6.94, 4.89, 10.09], [-4.63, 3.31, 10.1], [-6.94, 3.27, 12.41], [-4.63, 1.64, 12.41], [-6.94, 0.0, 12.41], [0.0, 6.54, 14.72], [-6.94, 4.91, 14.72], [0.0, 3.27, 14.72], [-6.94, 3.27, 17.03], [0.0, 1.64, 17.03], [-6.94, 0.0, 17.03], [0.0, 0.0, 19.35], [-6.94, 4.91, 19.35], [0.0, 3.27, 19.35], [-6.94, 3.27, 21.66], [0.0, 1.64, 21.66], [-6.94, 0.0, 21.66], [0.0, 0.0, 23.97], [-6.94, 4.91, 23.97], [0.0, 3.27, 23.97], [-6.93, 3.19, 26.23], [-9.24, 1.66, 26.27], [-6.88, 6.47, 26.33], [-0.07, 0.36, 28.74], [-6.88, 4.91, 28.43], [-9.21, 3.66, 28.37], [-2.77, 3.48, 52.75], [-5.98, 3.48, 52.56], [-0.07, 1.84, 52.32], [-4.25, 1.84, 51.88], [-1.05, 3.47, 50.78], [-5.51, 3.47, 50.55], [-8.52, 1.84, 50.44], [-2.66, 1.84, 49.98], [-0.86, 3.47, 48.08], [-4.25, 3.48, 47.69], [-7.38, 1.8, 47.64], [-2.47, 1.84, 47.34], [-8.38, 3.45, 46.11], [-3.47, 3.49, 45.81], [-6.6, 1.81, 45.76], [-0.74, 1.83, 45.37], [-8.16, 3.47, 43.4], [-2.3, 3.48, 43.0], [-5.43, 1.8, 42.96], [-0.53, 1.84, 42.65], [-6.43, 3.45, 41.43], [-1.52, 3.49, 41.12], [-4.66, 1.81, 41.07], [-8.05, 1.83, 40.68], [-6.21, 3.47, 38.71], [-0.35, 3.48, 38.32], [-3.48, 1.8, 38.27], [-7.83, 1.84, 37.97], [-4.48, 3.45, 36.74], [-8.83, 3.49, 36.44], [-2.71, 1.81, 36.39], [-6.13, 1.81, 36.02], [-4.28, 3.44, 34.1], [-7.82, 3.42, 33.81], [-1.52, 1.87, 33.36], [-6.0, 1.86, 33.49], [-2.51, 3.59, 32.09], [-7.03, 3.43, 31.93], [-0.8, 2.45, 30.38], [-4.22, 1.91, 31.2], [-2.77, 0.2, 52.75], [-5.98, 0.21, 52.56], [-0.07, 5.11, 52.32], [-4.25, 5.11, 51.88], [-1.05, 0.2, 50.78], [-5.51, 0.2, 50.55], [-8.52, 5.11, 50.44], [-2.66, 5.11, 49.98], [-0.86, 0.19, 48.08], [-4.25, 0.21, 47.69], [-7.38, 5.07, 47.64], [-2.47, 5.11, 47.34], [-8.38, 0.18, 46.11], [-3.47, 0.22, 45.81], [-6.6, 5.08, 45.76], [-0.74, 5.1, 45.37], [-8.16, 0.19, 43.4], [-2.3, 0.21, 43.0], [-5.43, 5.07, 42.96], [-0.53, 5.11, 42.65], [-6.43, 0.18, 41.43], [-1.52, 0.22, 41.12], [-4.66, 5.08, 41.07], [-8.05, 5.1, 40.68], [-6.21, 0.19, 38.71], [-0.35, 0.21, 38.32], [-3.48, 5.07, 38.27], [-7.83, 5.11, 37.97], [-4.48, 0.18, 36.74], [-8.83, 0.22, 36.44], [-2.71, 5.08, 36.39], [-6.13, 5.1, 36.04], [-4.36, 0.18, 34.16], [-7.56, 0.19, 33.15], [-1.48, 5.1, 33.47], [-6.04, 5.04, 33.5], [-2.73, 0.19, 32.42], [-7.01, 6.53, 29.96], [-1.9, 5.62, 30.34], [-4.47, 5.12, 31.57]], "relaxed_positions_A": [[-2.32, 3.35, 7.85], [-4.63, 1.61, 7.99], [-2.32, 0.12, 7.73], [-4.63, 0.03, 10.06], [-2.32, 4.89, 10.09], [-9.25, 3.31, 10.1], [-2.31, 3.27, 12.41], [0.0, 1.64, 12.41], [-2.31, 0.0, 12.41], [-4.63, 6.54, 14.72], [-2.31, 4.91, 14.72], [-4.63, 3.27, 14.72], [-2.31, 3.27, 17.03], [-4.63, 1.64, 17.03], [-2.31, 0.0, 17.03], [-4.63, 0.0, 19.35], [-2.31, 4.91, 19.35], [-4.63, 3.27, 19.35], [-2.31, 3.27, 21.66], [-4.63, 1.64, 21.66], [-2.31, 0.0, 21.66], [-4.63, 0.0, 23.97], [-2.31, 4.91, 23.97], [-4.63, 3.27, 23.97], [-2.33, 3.17, 26.27], [-4.65, 1.63, 26.26], [-2.33, 6.5, 26.33], [-4.42, 0.58, 29.09], [-2.31, 4.96, 28.42], [-4.73, 3.95, 28.38], [-6.94, 3.35, 7.85], [-0.0, 1.61, 7.99], [-6.95, 0.12, 7.73], [-0.0, 0.03, 10.06], [-6.94, 4.89, 10.09], [-4.63, 3.31, 10.1], [-6.94, 3.27, 12.41], [-4.63, 1.64, 12.41], [-6.94, 0.0, 12.41], [0.0, 6.54, 14.72], [-6.94, 4.91, 14.72], [0.0, 3.27, 14.72], [-6.94, 3.27, 17.03], [0.0, 1.64, 17.03], [-6.94, 0.0, 17.03], [0.0, 0.0, 19.35], [-6.94, 4.91, 19.35], [0.0, 3.27, 19.35], [-6.94, 3.27, 21.66], [0.0, 1.64, 21.66], [-6.94, 0.0, 21.66], [0.0, 0.0, 23.97], [-6.94, 4.91, 23.97], [0.0, 3.27, 23.97], [-6.91, 3.23, 26.23], [-9.21, 1.66, 26.17], [-6.9, 6.54, 26.32], [-0.06, 0.78, 28.81], [-6.92, 5.16, 28.45], [-9.15, 4.08, 28.22], [-2.89, 3.39, 53.02], [-6.1, 3.39, 52.83], [-0.19, 1.75, 52.59], [-4.38, 1.75, 52.14], [-1.17, 3.39, 51.05], [-5.63, 3.39, 50.82], [-8.64, 1.75, 50.71], [-2.78, 1.75, 50.25], [-0.98, 3.38, 48.35], [-4.37, 3.4, 47.96], [-7.51, 1.72, 47.91], [-2.6, 1.76, 47.61], [-8.5, 3.37, 46.38], [-3.59, 3.41, 46.08], [-6.73, 1.72, 46.03], [-0.86, 1.75, 45.64], [-8.28, 3.38, 43.67], [-2.43, 3.4, 43.27], [-5.56, 1.72, 43.22], [-0.65, 1.76, 42.92], [-6.55, 3.37, 41.7], [-1.65, 3.41, 41.39], [-4.78, 1.72, 41.34], [-8.17, 1.75, 40.95], [-6.33, 3.38, 38.98], [-0.48, 3.4, 38.59], [-3.61, 1.72, 38.54], [-7.95, 1.76, 38.23], [-4.6, 3.37, 37.01], [-8.95, 3.41, 36.7], [-2.83, 1.72, 36.66], [-6.26, 1.72, 36.27], [-4.42, 3.34, 34.45], [-7.89, 3.38, 34.01], [-1.36, 1.81, 32.82], [-6.13, 1.74, 33.66], [-3.0, 3.42, 32.62], [-7.17, 3.38, 32.11], [-2.14, 2.83, 29.27], [-4.53, 1.74, 31.67], [-2.89, 0.12, 53.02], [-6.1, 0.12, 52.83], [-0.19, 5.02, 52.59], [-4.38, 5.02, 52.14], [-1.17, 0.12, 51.05], [-5.63, 0.11, 50.82], [-8.64, 5.02, 50.71], [-2.78, 5.02, 50.25], [-0.98, 0.11, 48.35], [-4.37, 0.13, 47.96], [-7.51, 4.99, 47.91], [-2.6, 5.03, 47.61], [-8.5, 0.1, 46.38], [-3.59, 0.14, 46.08], [-6.73, 5.0, 46.03], [-0.86, 5.02, 45.64], [-8.28, 0.11, 43.67], [-2.43, 0.13, 43.27], [-5.56, 4.99, 43.22], [-0.65, 5.03, 42.92], [-6.55, 0.1, 41.7], [-1.65, 0.14, 41.39], [-4.78, 5.0, 41.34], [-8.17, 5.02, 40.95], [-6.33, 0.11, 38.98], [-0.48, 0.13, 38.59], [-3.61, 4.99, 38.54], [-7.95, 5.03, 38.23], [-4.6, 0.1, 37.01], [-8.95, 0.14, 36.7], [-2.83, 5.0, 36.66], [-6.25, 5.01, 36.26], [-4.45, 0.12, 34.4], [-7.63, 0.08, 33.25], [-1.62, 5.0, 33.56], [-6.08, 4.99, 33.65], [-2.86, 0.08, 32.51], [-6.97, 6.81, 29.95], [-2.02, 6.2, 30.27], [-4.51, 5.03, 31.62]], "largest_force_eV_per_A": 0.055}, "notes_on_the_results": {"warnings": ["The joined cell has rearranged, moving an atom of S in TiS₃ by 3.2 Å, and another search could end elsewhere.", "The crystals have begun to react or mix, and the values include that. These atoms have lost at least half of their shortest bonds to their own crystal, and are bonded to the other: 3 S of TiS₃ (from S to Ni)."]}, "run_times": ["structure search with the learned potential PET-MAD and D3 (140 atoms): 375 s on 16 vCPUs (AMD EPYC).", "r²SCAN+rVV10 potentials and edges of a bulk crystal in our DFT code, 2 runs (3 to 8 atoms): 4 to 6 s each on 16 vCPUs (AMD EPYC).", "HSE06 band edges of a bulk crystal in our DFT code, 2 runs (3 to 8 atoms): 6 to 14 s each on 16 vCPUs (AMD EPYC).", "r²SCAN+rVV10 relaxation of a slab in our DFT code, 3 runs (60 to 140 atoms): 72 to 1,206 s each on 16 vCPUs (AMD EPYC).", "r²SCAN+rVV10 single point of a slab in our DFT code, 3 runs (60 to 140 atoms): 36 to 154 s each on 16 vCPUs (AMD EPYC)."]}